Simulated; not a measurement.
{"film": "amorphous Ga–Zn oxide (Ga:Zn = 1:1)", "defect": "one F in place of an O", "series": "F atoms in place of O in amorphous Ga–Zn oxide (Ga:Zn = 1:1), from site to site", "method": "Plane-wave PAW DFT in our DFT code, at the one k-point (¼, ¼, ¼) and at the film's own fixed lattice. r²SCAN found the structures, with the middle of a smooth cutoff at 330 eV in the searches and then at 540 eV. HSE06, DD-PBE0 and HISS are single points at those structures, at 510 eV. DD-PBE0 has 1/ε∞ = 0.306 of exact exchange, by the film's calculated ε∞, and HISS is a double range-separated hybrid. An even number of electrons was relaxed without spin, and then tested for a lower magnetic state in r²SCAN, but not in the hybrids. \"HSE06, relaxed\" is no single point, but has each structure converged again in HSE06. At each charge DFT relaxed starting structures about the site. Where a first round of those gave a form of the wanted sort, with an even number of electrons, a learned potential proposed more. The lowest form of that sort was taken, which needn't be the lowest in the cell. Where hops were searched, it then settled, step by step, into any lower minimum that it reaches with its charge kept, either over less than 0.2 eV or, if that minimum is no hop away, by a way no higher than its lowest hop. The film wasn't annealed about it. At +1 it's the ion F⁻ at the chosen O's site, or within 2.5 Å of it. At −1, r²SCAN searched for a form that traps two further electrons on metals, of which one lies within 4.2 Å of that site or of the ion. Where there is none, or the level (+1/−1) lies over the conduction edge, it's a shallow donor as far as this search shows, and any such trap is at most metastable. Its starts had the ion at or beside its site, so that form and level are for an ion that has had no time to diffuse away. Parting into a neutral vacancy and a distant ion is often lower, and is estimated apart, where both were calculated. That adds the vacancy's formation energy to that of the added ion that is its cell's lowest in r²SCAN, with no interaction or barrier. Charge 0 wasn't searched, since all three traps of one electron that we tested gave it to the band in a larger cell. A hop moves the defect by over 1.5 Å, or changes which anions are bonded to each other. It keeps its charge all the way, and in r²SCAN has a barrier back of at least 0.15 eV. Ways on which the charge leaves for a band weren't aimed at, and don't count. A move of under 2.5 Å counts only if the ion both loses a metal and gains one. Changing places with an O was hardly searched. A hop may only cross the void that it's in, and leaving that can take several times as much, so the lowest doesn't show how mobile it is. Its hops were aimed at places between the film's atoms. Most leave its own site vacant, though an O may move in. Those by way of a second vacancy, which may be far lower, weren't searched. A hop's barrier is r²SCAN's highest saddle over the start, with no zero-point energy or correction for images. Where it has several, those within 0.1 eV of that one were tested too, and some lower ones, as where its prefactor is large. Its rate adds the waiting time over any of them that lengthens the wait by a quarter or more in some method. An untested one may still be the slowest. A rate is along that one way, and counts no time in any minimum but the start. A hop's end may fall further. A single hop may be undone, so these aren't the activation energies of diffusion. Climbing-image nudged elastic bands (NEBs) ran towards the likeliest neighbouring minima. A saddle was sought at each hump, and any that converged was relaxed down both sides, until saddles, or NEBs with no hump, joined the two ends, or a few rounds had run. The lowest hops found are given, with each sort of end in turn. Rates are from harmonic transition-state theory with quantum modes and no thermal expansion, times Skodje and Truhlar's tunnelling factor for a parabolic barrier. A prefactor is one saddle's rate divided by exp(−barrier/kT), so it includes the zero-point energy, which the barrier leaves out. Every method's rate has r²SCAN's prefactor, in which any other mode within 15 cm⁻¹ of zero counts as 15. The modes are the whole cell's, at the lower cutoff. Structures and charges are r²SCAN's. A way that was still unjoined after a few rounds of NEBs was dropped, unless those put it under every joined hop, in which case more were run. In, Ga and Zn count as bonded to O, F or N within 2.65, 2.35 and 2.5 Å, and to Cl within 0.35 more. Two anions are bonded within 2.1 Å, or 2.3 with Cl. A metal's count of O leaves out an added O₂. Its bond to O is broken or made if it passes that length by 0.15 Å on both sides.", "film's_making": "The film is modelled by 8 cubic, periodic and stoichiometric cells of 162 atoms, with no surface and no hydrogen of their own. A learned potential cooled each from a melt, at 10 K/ps from 1,900 to 700 K, at no pressure. r²SCAN relaxed the cells to zero pressure, though a cube keeps a shear stress of about 1 GPa, and aged them: it put a vacancy (neutral, and +2) or a proton at each O, or a hydride beside each metal atom, relaxed, undid that and relaxed again, and kept any form that was over 0.04 eV lower with no O–O or metal–metal bond. A wider search can still find lower ones. A sputtered or ALD film isn't made so, and its structure may differ.", "known_errors": "At 14 sites of seven such defects in two compositions, r²SCAN's search was repeated with about twice the starts and paths. Two, of F and Cl in an O's place, found lower starts and hadn't ended. Of the others' 14 lowest barriers, eight stayed within 0.05 eV, and six fell, by 3 to 23%, so a lower hop is often missed. Converged again in cells four times as large, in r²SCAN at the lower cutoff, 13 barriers moved by 0.06 eV (root mean square; 4% of their mean), and one of them by about 20%. Another, which moves 26 atoms, didn't converge there. At the same structures, 94 r²SCAN barriers, none of them O₂'s, differed in VASP by 0.05 eV (root mean square; 4% of their mean), and the oxide ion's by 9%. Against the RPA at the same structures, 131 barriers of F, Cl, N₂ and the oxide ion differed by 8% in r²SCAN, 4% in HSE06, 5% in DD-PBE0 and 14% in HISS (root mean squares, over their mean of 1.3 eV). These defects' prefactors weren't tested, and nor was the harmonic approximation.", "lab_check": "We know of no measured barrier or rate that is surely this defect's, so these values are unchecked.", "cell": {"atoms": "Ga36 Zn36 O90", "side_Å": 12.69, "film's_density_g/cm³": 5.17}, "site": "cell 7, site 87 (GaZn2), an O that was chosen at random, apart from its cell's others", "charges": [{"charge": "+1", "start": {"it_is": "a fluoride ion", "its_anions": [{"atom": "F", "its_metals_(and_how_many_O_each_has)": "Zn at 1.91 Å (3 O), Ga at 2.05 Å (4 O)", "Bader_charge_e": -0.79}]}, "search": "18 relaxations at neighbouring places, 15 NEBs and 17 saddles, some of which may be the same", "hops": [{"hop": "F moves to another place", "its_move_Å": 2.79, "its_metals": {"kept": "Ga", "lost": "Zn", "gained": "Ga"}, "from_its_site_at_the_start_and_the_end_Å": [0.4, 2.9], "an_O_ends_within_1_Å_of_where_it_was": false, "saddles_on_the_way": 1, "film's_change": {"furthest_move": "F by 2.79 Å", "move_over_0.5_Å": "1 F and 4 O", "bonds_broken": "1 Ga–O and 1 Zn–O", "bonds_made": "2 Zn–O"}, "saddle": {"its_unstable_mode_moves_most": "F", "its_anions": [{"atom": "F", "its_metals_(and_how_many_O_each_has)": "Ga at 1.93 Å (4 O), Zn at 2.29 Å (4 O)", "Bader_charge_e": -0.81}], "atoms_within_3.5_Å_of_the_moving_F_xyz": "F 0.00 0.00 0.00; Ga 0.34 -1.79 -0.63; Zn -0.78 -0.39 2.12; O -1.13 -2.12 0.39; Zn -1.51 1.94 0.50; O -0.67 2.04 -1.39; O -0.25 1.60 2.00; Ga -0.48 0.46 -2.50; O 2.20 1.49 -0.04; O 2.18 -1.63 -0.45; O -0.02 -1.40 -2.42; Ga 1.30 2.17 -1.49; O -2.91 0.67 -0.14; Ga -2.77 -1.18 0.20; Zn 1.55 2.30 1.62; Ga 3.22 -0.08 -0.17; O 1.21 1.03 -2.93; O -2.62 -0.97 2.05", "imaginary_wavenumber_cm⁻¹": 133}, "end": {"it_is": "a fluoride ion", "its_anions": [{"atom": "F", "its_metals_(and_how_many_O_each_has)": "Ga at 1.94 Å (4 O), Ga at 1.95 Å (4 O)", "Bader_charge_e": -0.8}]}, "end_over_the_start_eV": {"r²SCAN": 1.59, "HSE06": 1.66, "DD-PBE0": 1.68, "HISS": 1.78, "HSE06, relaxed": 1.66}, "barrier_eV": {"r²SCAN": 1.91, "HSE06": 2.0, "DD-PBE0": 2.04, "HISS": 2.13, "HSE06, relaxed": 2.0}, "barrier's_range_across_methods": {"eV": 0.22, "percent_of_their_mean": 11}, "zero-point_change_eV": -0.01, "rates": {"100 °C": {"prefactor_THz": 4.6, "log10_of_the_rate_per_second": {"r²SCAN": -13.1, "HSE06": -14.4, "DD-PBE0": -14.9, "HISS": -16.1, "HSE06, relaxed": -14.4}, "range_in_decades": 3.0}, "250 °C": {"prefactor_THz": 4.5, "log10_of_the_rate_per_second": {"r²SCAN": -5.7, "HSE06": -6.7, "DD-PBE0": -7.0, "HISS": -7.9, "HSE06, relaxed": -6.7}, "range_in_decades": 2.2}, "400 °C": {"prefactor_THz": 4.5, "log10_of_the_rate_per_second": {"r²SCAN": -1.6, "HSE06": -2.4, "DD-PBE0": -2.6, "HISS": -3.3, "HSE06, relaxed": -2.4}, "range_in_decades": 1.7}}}], "barriers_of_the_other_hops_that_were_found,_in_r²SCAN_at_the_lower_cutoff_eV": [2.1, 2.16, 2.79, 2.86]}], "note_on_the_runs": "A run of rough relaxations has up to four, with the time of all and the steps of the longest.", "run_times": ["rough r²SCAN relaxations of a search, in our DFT code, 5 runs (162 atoms): 381 to 1,340 s each on 4 vCPUs (AMD EPYC 9755).", "rough r²SCAN bands, with their saddles and descents, in our DFT code, 15 runs (162 atoms): 181 to 5,671 s each on 4 vCPUs (AMD EPYC, AMD EPYC 9755, Intel Xeon).", "r²SCAN saddle search and single point, in our DFT code (162 atoms): 172 s on 8 vCPUs (AMD EPYC).", "single points in HSE06, DD-PBE0, HISS, with the search for lower states, in our DFT code, 2 runs (162 atoms): 975 to 1,049 s each on 16 vCPUs (Intel Xeon 6975P-C).", "HSE06 saddle search and single point, in our DFT code (162 atoms): 683 s on 16 vCPUs (AMD EPYC).", "r²SCAN relaxation and single point, in our DFT code (162 atoms): 142 s on 8 vCPUs (AMD EPYC).", "HSE06 relaxation and single point, in our DFT code (162 atoms): 573 s on 16 vCPUs (AMD EPYC 9755).", "the whole cell's rough r²SCAN force constants, by finite differences, in our DFT code, 2 runs (162 atoms): 14,664 to 28,836 s each on 4 vCPUs (AMD EPYC 9755, Intel Xeon)."]}